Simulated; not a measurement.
{"formula": "Y2Mn3Al", "space_group": "R-3m", "property": "magnetic ordering temperature, exchange couplings and magnons", "method": {"name": "r²SCAN linear response, with a classical Monte Carlo", "program": "The DFT code and UppASD 6.0.2"}, "notes": ["The spins are turned slightly, with all the electrons free to relax, and the energy is mapped on E = −Σ J e·e over pairs of unit vectors, so a positive J favours parallel spins.", "The model leaves out anisotropy, which can hold a collinear order against a small gain.", "The Curie–Weiss temperature is much rougher than an ordering temperature, and can have the wrong sign where couplings compete.", "A coupling's neighbours are the number of such pairs that an atom of its first site has, on average.", "The remaining notes are on the crystal's structure and ground state.", "r²SCAN can give a metal moments that are too large, or that the real one lacks, and can choose the wrong order.", "r²SCAN's large moments on Mn made several metals' volumes over 5% too large in our tests."], "caution": "Some of these results are doubtful; see the notes after them.", "structure": {"cell": {"a": 5.552, "c": 13.705}, "sites": [["Y", "6c", 0, 0, 0.3756], ["Mn", "9d", 0.5, 0, 0.5], ["Al", "3a", 0, 0, 0]], "relaxed_in": "r²SCAN", "starting_structure": "a guess, made by putting other elements into a known structure and scaling its cell"}, "values": {"neel_temperature_K": null, "mean_field_temperature_K": null, "curie_weiss_temperature_K": -779, "model_keeps_the_order": false, "magnon_bandwidth_meV": null, "mean_spins_with_what_they_induce_μB": {"Mn": 3.5}, "chief_couplings": [{"pair": "Mn–Mn", "distance_Å": 2.78, "neighbours": 2.67, "spins": "opposed", "J_meV": -69.7}, {"pair": "Mn–Mn", "distance_Å": 2.78, "neighbours": 1.33, "spins": "parallel", "J_meV": -7.3}, {"pair": "Mn–Mn", "distance_Å": 4.81, "neighbours": 4, "spins": "33% opposed", "J_meV": {"from": -0.1, "to": 17.8}}, {"pair": "Mn–Mn", "distance_Å": 4.84, "neighbours": 4, "spins": "67% opposed", "J_meV": {"from": -6.6, "to": -0.3}}, {"pair": "Mn–Mn", "distance_Å": 5.55, "neighbours": 6, "spins": "67% opposed", "J_meV": {"from": -18.1, "to": 5.0}}, {"pair": "Mn–Mn", "distance_Å": 5.58, "neighbours": 6, "spins": "33% opposed", "J_meV": {"from": -2.1, "to": 12.1}}, {"pair": "Mn–Mn", "distance_Å": 6.23, "neighbours": 8, "spins": "33% opposed", "J_meV": {"from": -2.0, "to": 4.0}}, {"pair": "Mn–Mn", "distance_Å": 7.37, "neighbours": 4, "spins": "67% opposed", "J_meV": -4.3}, {"pair": "Mn–Mn", "distance_Å": 7.37, "neighbours": 2.67, "spins": "half opposed", "J_meV": 1.0}, {"pair": "Mn–Mn", "distance_Å": 7.37, "neighbours": 1.33, "spins": "opposed", "J_meV": -1.0}]}, "ground_state": {"method": "r²SCAN", "program": "dft", "energy_above_hull_meV_per_atom": 5, "magnetic_order": "antiferromagnetic"}, "notes_on_the_results": {"notes": ["In this calculation it is a metal. The moment on Y (0.25 μB) counts as induced, and not as a spin. Induced moments are by Hirshfeld's partitioning.", "All of one atom's couplings add up to: Mn +232 meV. In such a sum each counts as positive where it favours this order. The model fades them out between 12 and 24 Å, and each sum is of the faded ones, though the chief couplings are given whole. Pairs that the crystal's symmetry relates have different couplings in this order, which no Heisenberg model on a rigid lattice would give. One cause may be that the order strains the cell, so that the pairs' lengths differ from those listed by up to 0.14 Å. The couplings are therefore averaged for all but the magnons, and then add up to: Mn +112 meV. In the model, parallel spins lie 157 meV per spin above this order, with the structure held.", "Cooled in UppASD, the model ends in a spiral or canted state, 20 meV per spin below this order. That gain is 26.7% of the cooled state's energy. In that state the Mn–Mn pairs at 2.78 Å that are parallel in this order have a mean cosine of −0.48, and the Mn–Mn pairs at 2.78 Å that are opposed in this order have a mean cosine of −0.50.", "In a classical Monte Carlo (UppASD) the cooled state orders at 210 K, against 600 K in mean field. Since that state isn't the collinear order that was calculated, neither of its temperatures is given as a value. Couplings from small turns may not hold so far from the calculated order, so they suggest only that turning some spins would lower it.", "The response is on a k-mesh of 375 points, with a smearing of 0.1 eV.", "A metal's distant couplings converge slowly. In our test on 142 metals of up to 16 atoms, by the force theorem, a k-mesh 1.5 times as fine, with the couplings faded out by 36 Å, changed the mean-field temperature by a median 1%. It changed those stiffnesses and magnon speeds that we would give as values by a median 3%, and one in ten by over 14%, and it reversed the order's stability against small turns in 9 of the metals.", "The remaining notes are on the crystal's structure and ground state.", "A non-collinear magnetic order, of which none was calculated, is likely to be lower.", "In its magnetic order, a distortion strains the crystal by up to 0.9% and shifts atoms by up to 0.09 Å, which is averaged out in the structure that is given."]}, "run_times": {"this_property": ["r²SCAN single point (12 atoms, 64 k-points, spin-polarised, light settings): 13 s on 4 vCPUs (AMD EPYC).", "r²SCAN single point with exchange couplings (12 atoms, 375 k-points, spin-polarised): 21 min on 60 vCPUs (Intel Xeon).", "UppASD, classical Heisenberg Monte Carlo temperature scan with the model's ground state and spin waves (6 spins and 4,248 couplings per cell, supercells of some thousands of spins): 8.7 min on 4 vCPUs (AMD EPYC).", "Together these used 22 vCPU-hours."]}}